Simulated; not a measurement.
{"formula": "Fr2KAt3", "space_group": "P-3m1", "property": "orbital make-up of the electronic states", "method": {"name": "r²SCAN+rVV10, with Löwdin's projections of the states", "program": "our DFT code", "known_error": "In our tests on 61 crystals, our DFT code and VASP agreed within 0.05 eV on a centre and 1 point on a share nine times in ten, but another choice of orbitals often changes a share by 10 to 60% of itself, and typically moves a centre by 0.1 eV, or by 0.3 for an early metal's d and 0.7 for a metal's p."}, "notes": ["Our DFT code projects the states on free atoms' orbitals, made orthogonal by Löwdin's method, and our own script averages over energy, so counts and shares are approximate.", "A shell's centre is the mean energy of the middle 80% of its filled states, over all its element's atoms, and its marks are the means around their 10% and 90% points. Its count includes its share of the bonds, so a formally empty shell has one too.", "Energies are from the valence-band top, and states are counted down to −17 eV. A shell may have gaps between its marks, so its centre is a mean and needn't be a level. Weight in a distant band can pull a mark far out, and the centre too.", "The shares of the highest filled and the lowest empty state are means over any states that are degenerate with them. Those within 0.3 eV can differ, since a flatter band nearby can outweigh that state.", "These states are calculated without spin–orbit coupling, which would split At 6p.", "The remaining notes are on the crystal's structure and ground state.", "Nearly all the compounds of At and Fr from which the hull is built are copies of like elements' compounds, so a missing competing phase is likelier than usual.", "Spin–orbit coupling, left out unless a result names it, is strong in At. In our r²SCAN tests it raised four astatides' formation energies by 0.2 eV per At atom, lowered KAtF₄'s by as much, and narrowed the astatides' gaps by up to 0.9 eV.", "The gap in r²SCAN+rVV10 is typically 20 to 30% too narrow, by our tests.", "With spin–orbit coupling a gap in r²SCAN+rVV10 is usually too narrow, so it needn't be nearer the real one than the gap without."], "caution": "Some of these results are doubtful; see the notes after them.", "values": {"filled_shells": {"K 3p": {"electrons_per_atom": 6.0, "centre_eV": -12.64, "lower_mark_eV": -12.9, "upper_mark_eV": -12.5}, "At 6p": {"electrons_per_atom": 5.7, "centre_eV": -0.45, "lower_mark_eV": -0.9, "upper_mark_eV": -0.1}}, "shares_within_0.3_eV_of_the_valence_band_top_percent": {"At 6p": 97, "the rest": 3}, "shares_within_0.3_eV_of_the_conduction_band_bottom_percent": {"At 6p": 3, "the rest": 97}, "shares_of_the_highest_filled_state_percent": {"At 6p": 97, "the rest": 3}, "shares_of_the_lowest_empty_state_percent": {"the rest": 100}}, "structure": {"cell": {"a": 5.399, "c": 13.586}, "sites": [["Fr", "2d", "1/3", "2/3", 0.32], ["K", "1a", 0, 0, 0], ["At", "1b", 0, 0, 0.5], ["At", "2d", "1/3", "2/3", 0.8605]], "relaxed_in": "r²SCAN+rVV10", "starting_structure": "a guess, made by putting other elements into another crystal's structure, with its cell estimated from like compounds, by learned potentials and a fit to DFT's volumes"}, "ground_state": {"method": "r²SCAN+rVV10", "program": "our DFT code", "energy_above_hull_meV_per_atom": 46, "magnetic_order": "none"}, "notes_on_the_results": {"notes": ["The highest energy at which K 3p holds most of the states is −12.47 eV, and the next band begins 6.05 eV above that.", "The rest of the states lies in shells that aren't named, such as most elements' outer s, or in no orbital, as between the atoms. At the conduction-band bottom it is so large that the named shells are a poor description. Most metals' empty p shells aren't projected on, so their neighbours' counts and shares take in part of that weight."]}, "run_times": {"this_property": ["Our DFT code, r²SCAN+rVV10 single point with density of states (6 atoms, 108 k-points, 576-point k-mesh for the density of states): 22 s on 16 vCPUs (Intel Xeon)."]}}